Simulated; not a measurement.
{"formula": "Ba2VO2F5", "space_group": "P-1", "property": "Bader charges", "method": {"name": "r²SCAN, with Bader's analysis of the density", "program": "our DFT code", "known_error": "In our tests on over 100 crystals, our DFT code's and VASP's mean charges of an element differed by 0.01 e in the median, and by about 0.3 e at most, in perchlorates, where our DFT code's match a calculation with all the electrons."}, "notes": ["Sites are numbered by element in the order of the structure's list, and are given only where an element's atoms differ by 0.05 e or more.", "A Bader charge is not an oxidation state: in a salt it's usually smaller, and in an alloy it also counts how the atoms share the space.", "Our own script averages the atoms' charges, and gives any maximum of the density on a bond between two like atoms of a non-metal or metalloid to those atoms.", "The remaining notes are on the crystal's structure and ground state.", "In our tests on thirteen oxides of pentavalent V, the gap in r²SCAN was from 13% narrower than the measured one to 30% wider, and more often wider."], "structure": {"cell": {"a": 5.795, "b": 7.632, "c": 8.71, "alpha": 102.15, "beta": 108.24, "gamma": 110.48}, "sites": [["Ba", "2i", 0.0319, 0.2392, 0.3918], ["Ba", "2i", 0.2757, 0.7771, 0.2295], ["V", "2i", 0.3956, 0.3067, 0.0931], ["O", "2i", 0.0908, 0.2559, 0.0853], ["O", "2i", 0.4941, 0.1649, 0.1848], ["F", "2i", 0.175, 0.6044, 0.4291], ["F", "2i", 0.2562, 0.0159, 0.4925], ["F", "2i", 0.2674, 0.1506, 0.8584], ["F", "2i", 0.2933, 0.5371, 0.9526], ["F", "2i", 0.4393, 0.4556, 0.7142]], "relaxed_in": "r²SCAN", "starting_structure": "a guess, made by putting other elements into another crystal's structure, and relaxing or resizing it with learned potentials"}, "values": {"mean_charges_e": {"Ba": 1.73, "V": 2.36, "O": -0.94, "F": -0.79}, "charges_of_unlike_sites_e": {"F1": -0.83, "F2": -0.85, "F3": -0.74, "F4": -0.78, "F5": -0.73}, "mean_basin_volumes_Å3": {"Ba": 23.8, "V": 6.6, "O": 16.7, "F": 14.5}}, "ground_state": {"method": "r²SCAN", "program": "our DFT code", "energy_above_hull_meV_per_atom": 0, "magnetic_order": "none"}, "run_times": {"this_property": ["Our DFT code, r²SCAN single point with Bader charges (20 atoms, 160 k-points): 23 s on 16 vCPUs (AMD EPYC)."]}}